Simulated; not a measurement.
{"series": "On NiCl₂(10-14) with one added NiCl₂ unit, one Ni atom takes one NMe₃ after another", "what_changes": "their number", "about": "These values are gathered from the members' own records, and the series may have further members that aren't given here. A pair of members is compared in the methods that have both. The methods disagree on it if two put it in opposite orders, each by more than any stated margin, and it's otherwise too close to tell if one is within that margin. Signs are counted likewise. A percentage is null where the mean size is within the margin. Agreement between methods doesn't show that they're right.", "quantities": [{"quantity": "the energy to take up the last ligand, in eV", "methods_and_checks": ["A model of a step in thermal atomic layer etching. Materials and reagents are varied systematically, so this pair needn't be a known or workable etch. Each value is the energy of its equation's right side less the left, so a large positive one is a very unfavourable step. What isn't in square brackets is a gas. Each gas is the one written molecule, though some would condense or form dimers, as those of Al and Ga do strongly. Plane-wave PAW DFT, with no zero-point terms. Learned potentials proposed the structures, r²SCAN+rVV10 converged them, and any other method is a single point on those. RPBE has no dispersion term, so can put a state that dispersion binds, as it does a large adsorbed molecule, far too high. This sort of step hasn't been checked against measurements on surfaces. With two or more ligands on the atom, one search alone can miss a far lower form. "], "members": [{"member": "1", "note": "[surface] + NMe₃ → [Ni with 1 NMe₃]. It starts from a rebuilt surface, 0.07 eV below the prepared one in r²SCAN+rVV10, in which the Ni atom has moved 2.9 Å and has 4 Cl as neighbours. With 1 NMe₃, the Ni atom has moved 5.9 Å from its place in the rebuilt surface. NMe₃ is trimethylamine. HSE06-D3(BJ), RPBE and rev-vdW-DF2 are less sure here.", "r²SCAN+rVV10": -2.02, "HSE06-D3(BJ)": -1.93, "rev-vdW-DF2": -1.85, "RPBE": -0.98, "ωB97M-V": -2.06}, {"member": "2", "note": "[Ni with 1 NMe₃] + NMe₃ → [Ni with 2 NMe₃]. It starts from a rebuilt surface, 0.07 eV below the prepared one in r²SCAN+rVV10, in which the Ni atom has moved 2.9 Å and has 4 Cl as neighbours. With 1 NMe₃, the Ni atom has moved 5.9 Å from its place in the rebuilt surface. With 2 NMe₃, a form with a ligand on a neighbouring atom may lie lower. With 2 NMe₃, the Ni atom has moved 6.3 Å from its place in the rebuilt surface. NMe₃ is trimethylamine. HSE06-D3(BJ) and rev-vdW-DF2 are less sure here.", "r²SCAN+rVV10": -0.8, "HSE06-D3(BJ)": -0.76, "rev-vdW-DF2": -0.71, "RPBE": 0.04, "ωB97M-V": -0.87}], "agreement": {"margin": 0.03, "all methods but RPBE": {"on_each_member's_sign": {"agree": 2, "disagree": 0}, "on_each_pair's_order": {"agree": 1, "disagree": 0}}, "all methods": {"on_each_member's_sign": {"agree": 1, "disagree": 1}, "on_each_pair's_order": {"agree": 1, "disagree": 0}}, "HSE06-D3(BJ) against r²SCAN+rVV10": {"on_each_member's_sign": {"agree": 2, "disagree": 0}, "on_each_pair's_order": {"agree": 1, "disagree": 0}, "mean_difference": 0.065, "mean_absolute_difference_as_percent_of_the_mean_size": 4.6, "mean_absolute_difference_in_changes_between_members_as_percent_of_their_mean_size": 4.1}, "rev-vdW-DF2 against r²SCAN+rVV10": {"on_each_member's_sign": {"agree": 2, "disagree": 0}, "on_each_pair's_order": {"agree": 1, "disagree": 0}, "mean_difference": 0.13, "mean_absolute_difference_as_percent_of_the_mean_size": 9.2, "mean_absolute_difference_in_changes_between_members_as_percent_of_their_mean_size": 6.6}, "ωB97M-V against r²SCAN+rVV10": {"on_each_member's_sign": {"agree": 2, "disagree": 0}, "on_each_pair's_order": {"agree": 1, "disagree": 0}, "mean_difference": -0.055, "mean_absolute_difference_as_percent_of_the_mean_size": 3.9, "mean_absolute_difference_in_changes_between_members_as_percent_of_their_mean_size": 2.5}, "RPBE against r²SCAN+rVV10": {"on_each_member's_sign": {"agree": 1, "disagree": 1}, "on_each_pair's_order": {"agree": 1, "disagree": 0}, "mean_difference": 0.94, "mean_absolute_difference_as_percent_of_the_mean_size": 66.7, "mean_absolute_difference_in_changes_between_members_as_percent_of_their_mean_size": 16.4}}}, {"quantity": "the energy for the atom to leave with its ligands, in eV", "methods_and_checks": ["A model of a step in thermal atomic layer etching. Materials and reagents are varied systematically, so this pair needn't be a known or workable etch. Each value is the energy of its equation's right side less the left, so a large positive one is a very unfavourable step. What isn't in square brackets is a gas. Each gas is the one written molecule, though some would condense or form dimers, as those of Al and Ga do strongly. Plane-wave PAW DFT, with no zero-point terms. Learned potentials proposed the structures, r²SCAN+rVV10 converged them, and any other method is a single point on those. RPBE has no dispersion term, so can put a state that dispersion binds, as it does a large adsorbed molecule, far too high. This sort of step hasn't been checked against measurements on surfaces. With two or more ligands on the atom, one search alone can miss a far lower form. "], "members": [{"member": "1", "note": "[Ni with 1 NMe₃] → [vacancy] + NiCl₂(NMe₃). It starts from a rebuilt surface, 0.07 eV below the prepared one in r²SCAN+rVV10, in which the Ni atom has moved 2.9 Å and has 4 Cl as neighbours. With 1 NMe₃, the Ni atom has moved 5.9 Å from its place in the rebuilt surface. HSE06-D3(BJ) and rev-vdW-DF2 are less sure here.", "r²SCAN+rVV10": 2.07, "HSE06-D3(BJ)": 1.98, "rev-vdW-DF2": 1.7, "RPBE": 0.34, "ωB97M-V": 2.1}, {"member": "2", "note": "[Ni with 2 NMe₃] → [vacancy] + NiCl₂(NMe₃)₂. It starts from a rebuilt surface, 0.07 eV below the prepared one in r²SCAN+rVV10, in which the Ni atom has moved 2.9 Å and has 4 Cl as neighbours. With 2 NMe₃, a form with a ligand on a neighbouring atom may lie lower. With 2 NMe₃, the Ni atom has moved 6.3 Å from its place in the rebuilt surface. HSE06-D3(BJ) and rev-vdW-DF2 are less sure here.", "r²SCAN+rVV10": 1.64, "HSE06-D3(BJ)": 1.57, "rev-vdW-DF2": 1.45, "RPBE": -0.08, "ωB97M-V": 1.71}], "agreement": {"margin": 0.03, "all methods but RPBE": {"on_each_member's_sign": {"agree": 2, "disagree": 0}, "on_each_pair's_order": {"agree": 1, "disagree": 0}}, "all methods": {"on_each_member's_sign": {"agree": 1, "disagree": 1}, "on_each_pair's_order": {"agree": 1, "disagree": 0}}, "HSE06-D3(BJ) against r²SCAN+rVV10": {"on_each_member's_sign": {"agree": 2, "disagree": 0}, "on_each_pair's_order": {"agree": 1, "disagree": 0}, "mean_difference": -0.08, "mean_absolute_difference_as_percent_of_the_mean_size": 4.3, "mean_absolute_difference_in_changes_between_members_as_percent_of_their_mean_size": 4.7}, "rev-vdW-DF2 against r²SCAN+rVV10": {"on_each_member's_sign": {"agree": 2, "disagree": 0}, "on_each_pair's_order": {"agree": 1, "disagree": 0}, "mean_difference": -0.28, "mean_absolute_difference_as_percent_of_the_mean_size": 15.1, "mean_absolute_difference_in_changes_between_members_as_percent_of_their_mean_size": 41.9}, "ωB97M-V against r²SCAN+rVV10": {"on_each_member's_sign": {"agree": 2, "disagree": 0}, "on_each_pair's_order": {"agree": 1, "disagree": 0}, "mean_difference": 0.05, "mean_absolute_difference_as_percent_of_the_mean_size": 2.7, "mean_absolute_difference_in_changes_between_members_as_percent_of_their_mean_size": 9.3}, "RPBE against r²SCAN+rVV10": {"on_each_member's_sign": {"agree": 1, "disagree": 1}, "on_each_pair's_order": {"agree": 1, "disagree": 0}, "mean_difference": -1.72, "mean_absolute_difference_as_percent_of_the_mean_size": 93.0, "mean_absolute_difference_in_changes_between_members_as_percent_of_their_mean_size": 2.3}}}, {"quantity": "the energy of the whole removal from this site, in eV", "methods_and_checks": ["A model of a step in thermal atomic layer etching. Materials and reagents are varied systematically, so this pair needn't be a known or workable etch. Each value is the energy of its equation's right side less the left, so a large positive one is a very unfavourable step. What isn't in square brackets is a gas. Each gas is the one written molecule, though some would condense or form dimers, as those of Al and Ga do strongly. Plane-wave PAW DFT, with no zero-point terms. Learned potentials proposed the structures, r²SCAN+rVV10 converged them, and any other method is a single point on those. RPBE has no dispersion term, so can put a state that dispersion binds, as it does a large adsorbed molecule, far too high. This sort of step hasn't been checked against measurements on surfaces. With two or more ligands on the atom, one search alone can miss a far lower form. "], "members": [{"member": "1", "note": "[surface] + NMe₃ → [vacancy] + NiCl₂(NMe₃). It starts from a rebuilt surface, 0.07 eV below the prepared one in r²SCAN+rVV10, in which the Ni atom has moved 2.9 Å and has 4 Cl as neighbours. RPBE and rev-vdW-DF2 are less sure here.", "r²SCAN+rVV10": 0.06, "HSE06-D3(BJ)": 0.05, "rev-vdW-DF2": -0.15, "ωB97M-V": 0.04}, {"member": "2", "note": "[surface] + 2 NMe₃ → [vacancy] + NiCl₂(NMe₃)₂. It starts from a rebuilt surface, 0.07 eV below the prepared one in r²SCAN+rVV10, in which the Ni atom has moved 2.9 Å and has 4 Cl as neighbours. RPBE and rev-vdW-DF2 are less sure here.", "r²SCAN+rVV10": -1.17, "HSE06-D3(BJ)": -1.12, "rev-vdW-DF2": -1.11, "RPBE": -1.02, "ωB97M-V": -1.22}]}, {"quantity": "the energy of the whole removal from the bulk crystal, in eV", "methods_and_checks": ["A model of a step in thermal atomic layer etching. Materials and reagents are varied systematically, so this pair needn't be a known or workable etch. Each value is the energy of its equation's right side less the left, so a large positive one is a very unfavourable step. What isn't in square brackets is a gas. Each gas is the one written molecule, though some would condense or form dimers, as those of Al and Ga do strongly. Plane-wave PAW DFT, with no zero-point terms. Learned potentials proposed the structures, r²SCAN+rVV10 converged them, and any other method is a single point on those. RPBE has no dispersion term, so can put a state that dispersion binds, as it does a large adsorbed molecule, far too high. This sort of step hasn't been checked against measurements on surfaces. With two or more ligands on the atom, one search alone can miss a far lower form. "], "members": [{"member": "1", "note": "[Ni's share of the crystal] + NMe₃ → NiCl₂(NMe₃).", "r²SCAN+rVV10": 1.13, "HSE06-D3(BJ)": 1.17, "rev-vdW-DF2": 0.85, "RPBE": 0.12, "ωB97M-V": 1.17}, {"member": "2", "note": "[Ni's share of the crystal] + 2 NMe₃ → NiCl₂(NMe₃)₂.", "r²SCAN+rVV10": -0.1, "HSE06-D3(BJ)": 0.0, "rev-vdW-DF2": -0.11, "RPBE": -0.26, "ωB97M-V": -0.09}], "agreement": {"margin": 0.03, "all methods but RPBE": {"on_each_member's_sign": {"agree": 1, "disagree": 0, "too_close_to_tell": 1}, "on_each_pair's_order": {"agree": 1, "disagree": 0}}, "all methods": {"on_each_member's_sign": {"agree": 1, "disagree": 0, "too_close_to_tell": 1}, "on_each_pair's_order": {"agree": 1, "disagree": 0}}, "HSE06-D3(BJ) against r²SCAN+rVV10": {"on_each_member's_sign": {"agree": 1, "disagree": 0, "too_close_to_tell": 1}, "on_each_pair's_order": {"agree": 1, "disagree": 0}, "mean_difference": 0.07, "mean_absolute_difference_as_percent_of_the_mean_size": 11.4, "mean_absolute_difference_in_changes_between_members_as_percent_of_their_mean_size": 4.9}, "rev-vdW-DF2 against r²SCAN+rVV10": {"on_each_member's_sign": {"agree": 2, "disagree": 0}, "on_each_pair's_order": {"agree": 1, "disagree": 0}, "mean_difference": -0.145, "mean_absolute_difference_as_percent_of_the_mean_size": 23.6, "mean_absolute_difference_in_changes_between_members_as_percent_of_their_mean_size": 22.0}, "ωB97M-V against r²SCAN+rVV10": {"on_each_member's_sign": {"agree": 2, "disagree": 0}, "on_each_pair's_order": {"agree": 1, "disagree": 0}, "mean_difference": 0.025, "mean_absolute_difference_as_percent_of_the_mean_size": 4.1, "mean_absolute_difference_in_changes_between_members_as_percent_of_their_mean_size": 2.4}, "RPBE against r²SCAN+rVV10": {"on_each_member's_sign": {"agree": 2, "disagree": 0}, "on_each_pair's_order": {"agree": 1, "disagree": 0}, "mean_difference": -0.585, "mean_absolute_difference_as_percent_of_the_mean_size": 95.1, "mean_absolute_difference_in_changes_between_members_as_percent_of_their_mean_size": 69.1}}}]}